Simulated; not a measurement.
{"formula": "PaFeH6", "space_group": "R-3m", "property": "Bader charges", "method": {"name": "r²SCAN, with Bader's analysis of the density", "program": "our DFT code", "known_error": "In our tests on over 100 crystals, our DFT code's and VASP's mean charges of an element differed by 0.01 e in the median, and by about 0.3 e at most, in perchlorates, where our DFT code's match a calculation with all the electrons."}, "notes": ["A Bader charge is not an oxidation state: in a salt it's usually smaller, and in an alloy it also counts how the atoms share the space.", "Our own script averages the atoms' charges, and gives any maximum of the density on a bond between two like atoms of a non-metal or metalloid to those atoms.", "The values leave out spin–orbit coupling.", "The remaining notes are on the crystal's structure and ground state.", "Few compounds of Pa have been made, so a missing competing phase is likelier than usual.", "A partly filled 5f shell has several states in r²SCAN, and a calculation can end in one that is up to 0.1 eV per atom above the lowest, with another gap and another ranking of the magnetic orders.", "r²SCAN puts the filled 5f levels of protactinium too high and the empty ones too low, so the real gap may be much wider than r²SCAN's.", "With spin–orbit coupling a gap in r²SCAN is usually too narrow, so it needn't be nearer the real one than the gap without.", "r²SCAN can choose the wrong magnetic order, or give one to a crystal that really has none."], "caution": "The crystal's structure or ground state is in some doubt; see the notes after the results.", "values": {"mean_charges_e": {"Pa": 2.24, "Fe": 0.35, "H": -0.43}, "mean_basin_volumes_Å3": {"Pa": 18.3, "Fe": 10.2, "H": 5.0}}, "structure": {"cell": {"a": 4.322, "c": 10.861}, "sites": [["Pa", "3a", 0, 0, 0], ["Fe", "3b", 0, 0, 0.5], ["H", "18h", 0.1585, 0.8415, 0.2428]], "relaxed_in": "r²SCAN", "starting_structure": "a guess, made by putting other elements into another crystal's structure, and relaxing or resizing it with learned potentials"}, "ground_state": {"method": "r²SCAN", "program": "our DFT code", "energy_above_hull_meV_per_atom": 0, "magnetic_order": "antiferromagnetic"}, "notes_on_the_results": {"notes": ["The remaining notes are on the crystal's structure and ground state.", "The ground state's moments on protactinium are the spins alone, without the orbital moments that spin–orbit coupling brings. The real moments on protactinium, and their order, may be quite different, or they may vanish."]}, "run_times": {"this_property": ["Our DFT code, r²SCAN single point with Bader charges (16 atoms, 392 k-points, spin-polarised): 48 s on 16 vCPUs (Intel Xeon)."]}}